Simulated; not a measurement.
{"film": "amorphous In–Ga oxide (In:Ga = 1:2)", "defect": "one added F", "series": "Added F atoms in amorphous In–Ga oxide (In:Ga = 1:2), from site to site", "method": "Plane-wave PAW DFT in our DFT code, at the one k-point (¼, ¼, ¼) and at the film's own fixed lattice. r²SCAN found the structures, with the middle of a smooth cutoff at 330 eV in the searches and then at 540 eV. HSE06, DD-PBE0 and HISS are single points at those structures, at 510 eV. DD-PBE0 has 1/ε∞ = 0.284 of exact exchange, by the film's calculated ε∞, and HISS is a double range-separated hybrid. An even number of electrons was relaxed without spin, and then tested for a lower magnetic state in r²SCAN, but not in the hybrids. \"HSE06, relaxed\" is no single point, but has each structure converged again in HSE06. At each charge DFT relaxed starting structures about the site. Where a first round of those gave a form of the wanted sort, with an even number of electrons, a learned potential proposed more. The lowest form of that sort was taken, which needn't be the lowest in the cell. Where hops were searched, it then settled, step by step, into any lower minimum that it reaches with its charge kept, either over less than 0.2 eV or, if that minimum is no hop away, by a way no higher than its lowest hop. The film wasn't annealed about it. Only the ion F⁻ was searched, between the film's atoms or in the place of an O that it pushes out. The first starts lay within about 3.5 Å of the chosen O, and were followed wherever they relaxed to. A hop moves the defect by over 1.5 Å, or changes which anions are bonded to each other. It keeps its charge all the way, and in r²SCAN has a barrier back of at least 0.15 eV. Ways on which the charge leaves for a band weren't aimed at, and don't count. A move of under 2.5 Å counts only if the ion both loses a metal and gains one. Changing places with an O was hardly searched. A hop may only cross the void that it's in, and leaving that can take several times as much, so the lowest doesn't show how mobile it is. A hop's barrier is r²SCAN's highest saddle over the start, with no zero-point energy or correction for images. Where it has several, those within 0.1 eV of that one were tested too, and some lower ones, as where its prefactor is large. Its rate adds the waiting time over any of them that lengthens the wait by a quarter or more in some method. An untested one may still be the slowest. A rate is along that one way, and counts no time in any minimum but the start. A hop's end may fall further. A single hop may be undone, so these aren't the activation energies of diffusion. Climbing-image nudged elastic bands (NEBs) ran towards the likeliest neighbouring minima. A saddle was sought at each hump, and any that converged was relaxed down both sides, until saddles, or NEBs with no hump, joined the two ends, or a few rounds had run. The lowest hops found are given, with each sort of end in turn. Rates are from harmonic transition-state theory with quantum modes and no thermal expansion, times Skodje and Truhlar's tunnelling factor for a parabolic barrier. A prefactor is one saddle's rate divided by exp(−barrier/kT), so it includes the zero-point energy, which the barrier leaves out. Every method's rate has r²SCAN's prefactor, in which any other mode within 15 cm⁻¹ of zero counts as 15. The modes are the whole cell's, at the lower cutoff. Structures and charges are r²SCAN's. A way that was still unjoined after a few rounds of NEBs was dropped, unless those put it under every joined hop, in which case more were run. In, Ga and Zn count as bonded to O, F or N within 2.65, 2.35 and 2.5 Å, and to Cl within 0.35 more. Two anions are bonded within 2.1 Å, or 2.3 with Cl. A metal's count of O leaves out an added O₂. Its bond to O is broken or made if it passes that length by 0.15 Å on both sides.", "film's_making": "The film is modelled by 8 cubic, periodic and stoichiometric cells of 180 atoms, with no surface and no hydrogen of their own. A learned potential cooled each from a melt, at 10 K/ps from 1,900 to 700 K, at no pressure. r²SCAN relaxed the cells to zero pressure, though a cube keeps a shear stress of about 1 GPa, and aged them: it put a vacancy (neutral, and +2) or a proton at each O, or a hydride beside each metal atom, relaxed, undid that and relaxed again, and kept any form that was over 0.04 eV lower with no O–O or metal–metal bond. A wider search can still find lower ones. A sputtered or ALD film isn't made so, and its structure may differ.", "known_errors": "At 14 sites of seven such defects in two compositions, r²SCAN's search was repeated with about twice the starts and paths. Two, of F and Cl in an O's place, found lower starts and hadn't ended. Of the others' 14 lowest barriers, eight stayed within 0.05 eV, and six fell, by 3 to 23%, so a lower hop is often missed. Converged again in cells four times as large, in r²SCAN at the lower cutoff, 13 barriers moved by 0.06 eV (root mean square; 4% of their mean), and one of them by about 20%. Another, which moves 26 atoms, didn't converge there. At the same structures, 94 r²SCAN barriers, none of them O₂'s, differed in VASP by 0.05 eV (root mean square; 4% of their mean), and the oxide ion's by 9%. Against the RPA at the same structures, 131 barriers of F, Cl, N₂ and the oxide ion differed by 8% in r²SCAN, 4% in HSE06, 5% in DD-PBE0 and 14% in HISS (root mean squares, over their mean of 1.3 eV). These defects' prefactors weren't tested, and nor was the harmonic approximation.", "lab_check": "We know of no measured barrier or rate that is surely this defect's, so these values are unchecked.", "cell": {"atoms": "In24 Ga48 O108", "side_Å": 13.11, "film's_density_g/cm³": 5.82}, "site": "cell 7, site 105, an O that was chosen at random, apart from its cell's others", "charges": [{"charge": "−1", "start": {"it_is": "a fluoride ion", "its_anions": [{"atom": "F", "its_metals_(and_how_many_O_each_has)": "Ga at 1.98 Å (4 O), In at 2.17 Å (5 O), In at 2.29 Å (5 O)", "Bader_charge_e": -0.8}]}, "search": "21 relaxations at neighbouring places, 24 NEBs and 30 saddles, some of which may be the same", "hops": [{"hop": "F changes places with an O", "its_move_Å": 2.71, "its_metals": {"kept": "InGa", "lost": "In", "gained": "Ga"}, "saddles_on_the_way": 4, "film's_change": {"furthest_move": "F by 2.71 Å", "move_over_0.5_Å": "1 F and 2 O", "bonds_broken": "2 Ga–O", "bonds_made": "1 In–O and 1 Ga–O"}, "saddle": {"its_unstable_mode_moves_most": "O", "its_anions": [{"atom": "F", "its_metals_(and_how_many_O_each_has)": "Ga at 2.00 Å (4 O), In at 2.19 Å (5 O), Ga at 2.22 Å (4 O)", "Bader_charge_e": -0.8}], "moving_O's_metals": "Ga at 1.79 Å (4 O), In at 2.11 Å (5 O)", "atoms_within_3.5_Å_of_the_moving_O_xyz": "O 0.00 0.00 0.00; Ga -1.28 0.90 0.87; In 1.92 0.64 -0.59; Ga 1.04 -0.88 1.95; F 1.56 1.01 1.54; O 1.52 -1.00 -1.95; O -2.20 -0.61 1.40; Ga -1.53 -2.20 0.63; In -1.89 0.17 -2.01; O -2.37 1.52 -0.45; O -1.94 -1.75 -1.14; O 0.08 -2.42 1.60; O 2.63 -1.19 0.46; O -1.08 2.11 2.16; O 1.67 2.07 -2.13", "imaginary_wavenumber_cm⁻¹": 172}, "end": {"it_is": "a fluoride ion", "its_anions": [{"atom": "F", "its_metals_(and_how_many_O_each_has)": "Ga at 1.87 Å (3 O), In at 2.26 Å (5 O), Ga at 2.29 Å (4 O)", "Bader_charge_e": -0.8}]}, "end_over_the_start_eV": {"r²SCAN": 0.52, "HSE06": 0.5, "DD-PBE0": 0.5, "HISS": 0.44, "HSE06, relaxed": 0.5}, "barrier_eV": {"r²SCAN": 1.39, "HSE06": 1.42, "DD-PBE0": 1.44, "HISS": 1.53, "HSE06, relaxed": 1.42}, "barrier's_range_across_methods": {"eV": 0.14, "percent_of_their_mean": 10}, "zero-point_change_eV": -0.03, "rates": {"100 °C": {"prefactor_THz": 20.0, "log10_of_the_rate_per_second": {"r²SCAN": -5.4, "HSE06": -5.8, "DD-PBE0": -6.2, "HISS": -7.4, "HSE06, relaxed": -5.8}, "range_in_decades": 1.9}, "250 °C": {"prefactor_THz": 19.0, "log10_of_the_rate_per_second": {"r²SCAN": -0.1, "HSE06": -0.4, "DD-PBE0": -0.6, "HISS": -1.5, "HSE06, relaxed": -0.4}, "range_in_decades": 1.4}, "400 °C": {"prefactor_THz": 18.0, "log10_of_the_rate_per_second": {"r²SCAN": 2.9, "HSE06": 2.6, "DD-PBE0": 2.5, "HISS": 1.8, "HSE06, relaxed": 2.6}, "range_in_decades": 1.1}}}, {"hop": "F moves to another place", "its_move_Å": 3.35, "its_metals": {"kept": "none", "lost": "In2Ga", "gained": "In2Ga"}, "saddles_on_the_way": 1, "film's_change": {"furthest_move": "F by 3.35 Å", "move_over_0.5_Å": "1 F, 7 O and 2 Ga", "bonds_broken": "3 In–O and 5 Ga–O", "bonds_made": "2 In–O and 3 Ga–O"}, "saddle": {"its_unstable_mode_moves_most": "F", "its_anions": [{"atom": "F", "its_metals_(and_how_many_O_each_has)": "Ga at 2.02 Å (4 O), Ga at 2.24 Å (4 O), In at 2.39 Å (6 O), In at 2.54 Å (5 O)", "Bader_charge_e": -0.82}], "atoms_within_3.5_Å_of_the_moving_F_xyz": "F 0.00 0.00 0.00; Ga 1.66 0.46 -1.05; Ga -0.03 -2.05 -0.89; O 0.73 -2.08 0.79; O 1.32 1.85 0.62; In 1.64 -0.21 1.73; O -1.65 1.57 -0.76; In -2.50 -0.37 0.26; O -1.69 -1.31 -1.43; Ga -0.24 2.57 0.02; O 1.13 -1.15 -2.04; O 2.92 -0.40 -0.05; In -1.67 0.38 -2.66; O -2.42 0.91 1.88; O 0.17 -0.30 3.26; O 1.66 1.58 -2.44", "imaginary_wavenumber_cm⁻¹": 79}, "end": {"it_is": "a fluoride ion", "its_anions": [{"atom": "F", "its_metals_(and_how_many_O_each_has)": "Ga at 2.02 Å (4 O), In at 2.23 Å (5 O), In at 2.57 Å (5 O)", "Bader_charge_e": -0.82}]}, "end_over_the_start_eV": {"r²SCAN": 0.68, "HSE06": 0.54, "DD-PBE0": 0.49, "HISS": 0.31, "HSE06, relaxed": 0.53}, "barrier_eV": {"r²SCAN": 1.47, "HSE06": 1.44, "DD-PBE0": 1.44, "HISS": 1.47, "HSE06, relaxed": 1.44}, "barrier's_range_across_methods": {"eV": 0.03, "percent_of_their_mean": 2}, "zero-point_change_eV": -0.01, "rates": {"100 °C": {"prefactor_THz": 14.0, "log10_of_the_rate_per_second": {"r²SCAN": -6.6, "HSE06": -6.3, "DD-PBE0": -6.3, "HISS": -6.7, "HSE06, relaxed": -6.2}, "range_in_decades": 0.5}, "250 °C": {"prefactor_THz": 15.0, "log10_of_the_rate_per_second": {"r²SCAN": -0.9, "HSE06": -0.7, "DD-PBE0": -0.7, "HISS": -1.0, "HSE06, relaxed": -0.6}, "range_in_decades": 0.3}, "400 °C": {"prefactor_THz": 16.0, "log10_of_the_rate_per_second": {"r²SCAN": 2.2, "HSE06": 2.4, "DD-PBE0": 2.4, "HISS": 2.2, "HSE06, relaxed": 2.4}, "range_in_decades": 0.3}}}], "barriers_of_the_other_hops_that_were_found,_in_r²SCAN_at_the_lower_cutoff_eV": [1.55, 1.77, 2.11]}], "note_on_the_runs": "A run of rough relaxations has up to four, with the time of all and the steps of the longest.", "run_times": ["rough r²SCAN relaxations of a search, in our DFT code, 6 runs (181 atoms): 151 to 1,852 s each on 4 vCPUs (AMD EPYC, Intel Xeon).", "rough r²SCAN bands, with their saddles and descents, in our DFT code, 24 runs (181 atoms): 345 to 5,841 s each on 4 vCPUs (AMD EPYC, AMD EPYC 9755, Intel Xeon).", "r²SCAN saddle search and single point, in our DFT code, 2 runs (181 atoms): 309 to 368 s each on 8 vCPUs (AMD EPYC 9755, Intel Xeon 6975P-C).", "single points in HSE06, DD-PBE0, HISS, with the search for lower states, in our DFT code, 4 runs (181 atoms): 40 to 44 s each on one H100.", "HSE06 saddle search and single point, in our DFT code, 2 runs (181 atoms): 29 to 30 s each on one H100.", "r²SCAN relaxation and single point, in our DFT code, 2 runs (181 atoms): 328 to 334 s each on 8 vCPUs (AMD EPYC 9755).", "HSE06 relaxation and single point, in our DFT code, 2 runs (181 atoms): 25 to 30 s each on one H100.", "the whole cell's rough r²SCAN force constants, by finite differences, in our DFT code, 3 runs (181 atoms): 235 to 281 s each on one H100."]}